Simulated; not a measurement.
{"material": "Fm-3m AcH₂(111) on R-3 MgTiO₃(0001)", "family": "metals on semiconductors and insulators", "design": {"substrate": "MgTiO3", "film": "AcH2", "fit": 1}, "method": "One abrupt interface between two stoichiometric slabs in vacuum, at 0 K, with the film strained to the substrate. Indices are on the axes of each space group's standard setting. Each crystal was relaxed beforehand in r²SCAN+rVV10 in VASP. The learned potential PET-MAD ranked its faces and endings, and with D3 chose the arrangement, and but for magnetic metals and some other magnets set the film's thinning and inner displacements and each slab's far face, which DFT holds as they are. r²SCAN+rVV10 in our DFT code (PAW, 480 eV, dipole correction) relaxed up to 6 Å on each side of the interface, and the same atoms of each slab alone, for up to three pairs of endings. The values are those of the pair with the highest work of separation less the cost of its two cuts, which is the potential's less what the bare slabs gain in DFT. Band edges are those of the unstrained bulk crystals in HSE06, plus any spin–orbit shift from r²SCAN in VASP, lined up by the atoms' potentials in each slab's middle, and followed to the interface along any field there.", "check_against_measurements": {"summary": "The barriers were compared with published measurements on 249 pairs, whatever face was measured and with a pair's two barriers related by its measured gap, and were 0.45 eV off for electrons and 0.53 for holes (root mean square), with the largest misses on wide gaps. Their differences between two substrates under one metal beat predicting none, though for electrons only narrowly without the gaps of over 5 eV, but those between two metals on one substrate didn't: they were 0.44 eV off against 0.38, though 70% of those measured at 0.2 eV or more had the right sign. The works were compared with those of 62 pairs, mostly from liquid drops on ceramics or glass and then raised by 28% (the median by which the solid metals' calculated surface energies exceed their liquids' measured surface tensions), and were 0.76 J/m² too high on average, most of all on nitrides, SiC and diamond, and their differences were worse than predicting none (1.04 against 0.54 J/m²). The dipole is unchecked. Where two metals' barriers were calculated to differ by 0.65 eV or more, the measured difference was typically a third of that, so a ranking of metals is the calculation's, and may not hold in real contacts. The 25 electron barriers that were calculated at 0.6 eV or less, with 1.5 eV or more for holes, were 0.5 eV too low on average. About a fifth of the library was added after this comparison: most of its magnets, ordered alloys and semimetals, every crystal of over 24 atoms, and those with Pr, Nd or a noble gas. Eleven electron barriers with those metals, seven of them Cr's, were then 0.77 eV off, or 0.43 without Cr on BN, which was 2.2 eV too low. Three more were stopped unfinished.", "properties": {"electron barrier": {"bar": "missed, with an error in a change of substrate of 0.63 eV, against a bar of 0.40 and 1.31 for predicting no change", "least_change_taken_as_resolved": "0.65 eV"}, "hole barrier": {"bar": "missed, with an error in a change of substrate of 0.80 eV, against a bar of 0.40 and 1.71 for predicting no change", "least_change_taken_as_resolved": "0.8 eV"}}, "failed": {"a barrier's change between two metals on one substrate": "an error of 0.44 eV, against a bar of 0.40 and 0.38 for predicting no change", "work of separation": "an error in a change of 1.04 J/m², against a bar of 0.45 and 0.54 for predicting no change"}}, "known_limit": "Against measurements of liquid metals on crystals with a gap, this method's works of separation did worse than predicting no change. They are those of ideal, clean faces, and can be many times the measured ones, above all on diamond, SiC and nitrides. Our DFT code often warns that a k-mesh, which is shifted off Γ, lacks the crystal's symmetry. For 107 bulk crystals with that warning, the HSE06 gaps were within 0.1 eV of VASP's. Its effect on the slabs is untested.", "warnings": ["Nothing tests how far the two crystals would react in time, or whether this interface could be grown. Other faces, endings or oxygen contents can give very different values."], "caution": "Some of these results are doubtful; see the notes after them.", "substrate": {"formula": "MgTiO3", "space_group": "R-3", "lattice_lengths_A": [5.045, 5.045, 13.805], "face": "(0001)", "cells_in_the_ending": 1, "outer_planes_before_relaxing": "Mg, O₃ at 0.9 Å, Ti at 1.7 Å, Ti at 2.3 Å", "on_the_relaxed_bare_face": "each element's outermost atom lies at a depth of 0.0 Å for Mg, 0.3 Å for O and 1.1 Å for Ti", "hse06_gap_eV": 5.27, "r2scan_rvv10_gap_without_spin_orbit_coupling_eV": 4.02, "spin_orbit_coupling_included": false, "bare_ionisation_energy_eV": 6.84, "bare_electron_affinity_eV": 1.58}, "film": {"formula": "AcH2", "space_group": "Fm-3m", "lattice_lengths_A": [5.901, 5.901, 5.901], "face": "(111)", "cells_in_the_ending": 1, "outer_planes_before_relaxing": "H, Ac at 0.9 Å, H at 1.7 Å", "on_the_relaxed_bare_face": "each element's outermost atom lies at a depth of 0.0 Å for H and 0.9 Å for Ac", "note": "The lattice lengths are the unstrained crystal's, and the bare levels the strained film's.", "bare_work_function_eV": 2.22}, "fit": "4 cells of AcH₂(111) on 3 of MgTiO₃(0001), with [01-1] along [10-10], in 66.1 Å² and 168 atoms; the film is strained by +4.7% and +4.7% in the plane and −1.6% along its normal", "values": {"electron_barrier_eV": 0.56, "hole_barrier_eV": 4.71, "work_of_separation_J_per_m2": 1.63, "shortest_distance_across_A": 2.35, "interface_dipole_eV": 0.09}, "standard_errors": {"electron_barrier_eV": 0.2, "hole_barrier_eV": 0.2, "interface_dipole_eV": 0.2}, "definitions": {"electron_barrier_eV": "The substrate's conduction edge less the Fermi level.", "hole_barrier_eV": "The Fermi level less the substrate's valence edge.", "work_of_separation_J_per_m2": "The energy to part the interface into two relaxed slabs, with the film still strained.", "shortest_distance_across_A": "The shortest distance between an atom of the substrate and one of the film.", "interface_dipole_eV": "How far joining raises the film's levels against the substrate's, from where a common vacuum level puts them.", "standard_errors": "Rough allowances for tied endings, a field in a slab, charge in r²SCAN's bands or a semimetal's gap on the k-mesh. They aren't statistical, and leave out the method's own error."}, "search": ["the learned potential PET-MAD, with D3's dispersion, relaxed 32 placings, and has a work of separation of 1.84 J/m² for this one", "MgTiO₃ ends, before relaxing and in one cell of its face, in Mg, O₃ at 0.9 Å, Ti at 1.7 Å, Ti at 2.3 Å", "AcH₂ ends, before relaxing and in one cell of its face, in H, Ac at 0.9 Å, H at 1.7 Å"], "other_endings": [], "bonding": "shortest distance across 2.35 Å (Ac–O, the film's atom first); contacts within 1.17 times their covalent radii and 0.7 Å of both atoms' shortest: Ac–O 18.1 per nm² at 2.35–3.04 Å", "structure": {"cell_A": [[0.0, 8.738, 0.0], [-7.567, -4.369, 0.0], [0.0, 0.0, 43.2]], "symbols": "Mg O O O Ti Ti O O O Mg Mg O O O Ti Ti O O O Mg Mg O O O Ti Ti O O O Mg Mg O O O Ti Ti O O O Mg Mg O O O Ti Ti O O O Mg Mg O O O Ti Ti O O O Mg Mg O O O Ti Ti O O O Mg Mg O O O Ti Ti O O O Mg Mg O O O Ti Ti O O O Mg Mg O O O Ti Ti O O O Mg Mg O O O Ti Ti O O O Mg Mg O O O Ti Ti O O O Mg H Ac H H Ac H H Ac H H Ac H H Ac H H Ac H H Ac H H Ac H H Ac H H Ac H H Ac H H Ac H H Ac H H Ac H H Ac H H Ac H", "substrate_atoms": 120, "positions_from_the_learned_potential_A": [[-5.05, -0.0, 7.03], [-3.41, 2.73, 7.36], [-0.98, 1.59, 7.36], [-3.18, 0.05, 7.36], [-5.05, 2.91, 8.18], [-2.53, 1.46, 8.69], [-4.2, 1.59, 9.55], [-6.61, 2.84, 9.55], [-4.32, 4.31, 9.55], [-2.52, 4.37, 10.5], [-5.04, 2.91, 11.05], [-0.84, 1.29, 11.97], [-3.51, 0.08, 11.97], [-3.22, 2.99, 11.97], [-2.52, 1.46, 12.77], [-2.52, 4.37, 13.39], [-1.68, 0.17, 14.19], [-4.06, 1.37, 14.19], [-1.83, 2.83, 14.19], [-5.04, 2.91, 15.08], [-2.52, 1.46, 15.68], [-5.89, 4.2, 16.57], [-3.51, 3.0, 16.57], [-5.74, 1.54, 16.57], [-5.04, 0.0, 17.37], [-5.04, 2.91, 17.99], [-6.73, 3.08, 18.79], [-4.06, 4.28, 18.79], [-4.35, 1.37, 18.79], [-2.52, 1.47, 19.71], [-5.03, -0.01, 20.12], [-3.27, 2.85, 21.26], [-0.92, 1.33, 21.35], [-3.41, 0.04, 21.41], [-5.02, 2.75, 22.31], [-2.67, 1.4, 22.54], [-4.35, 1.41, 23.62], [-6.76, 2.75, 23.5], [-4.35, 4.19, 23.49], [-2.54, 4.24, 22.69], [-0.0, -0.0, 7.03], [-5.94, -1.64, 7.36], [-3.5, 5.96, 7.36], [-5.71, 4.42, 7.36], [-0.0, 2.91, 8.18], [-5.05, -2.91, 8.69], [-6.72, -2.78, 9.55], [-1.57, 2.84, 9.55], [-6.85, -0.06, 9.55], [-5.05, 0.0, 10.5], [-0.0, 2.91, 11.05], [-3.36, 5.66, 11.97], [-6.03, 4.45, 11.97], [-5.74, -1.37, 11.97], [-5.04, 5.82, 12.77], [-5.04, -0.0, 13.39], [-4.2, 4.53, 14.19], [-6.58, -3.0, 14.19], [-4.35, -1.54, 14.19], [-0.0, 2.91, 15.08], [-5.04, 5.82, 15.68], [-0.84, 4.2, 16.57], [-6.03, -1.37, 16.57], [-0.7, 1.54, 16.57], [-7.57, 4.37, 17.37], [-0.0, 2.91, 17.99], [-1.68, 3.08, 18.79], [-6.58, -0.08, 18.79], [-6.87, -2.99, 18.79], [-5.06, -2.91, 19.71], [-0.01, 8.7, 20.12], [-5.77, -1.51, 21.26], [-3.4, 5.72, 21.43], [-5.93, 4.44, 21.35], [-7.54, -1.61, 22.24], [-5.19, -2.95, 22.54], [-6.81, -2.95, 23.66], [-1.7, 2.71, 23.58], [-6.93, -0.23, 23.53], [-5.14, -0.13, 22.7], [-2.53, 4.37, 7.03], [-0.89, 7.1, 7.36], [-6.02, 1.59, 7.36], [-0.66, 4.42, 7.36], [-2.53, -1.46, 8.18], [-0.0, 5.82, 8.69], [-1.67, 5.96, 9.55], [-4.09, -1.53, 9.55], [-1.8, -0.06, 9.55], [-0.0, 0.0, 10.5], [-2.52, -1.46, 11.05], [-5.89, 1.29, 11.97], [-0.98, 4.45, 11.97], [-0.7, 7.36, 11.97], [-7.57, 1.46, 12.77], [-0.0, 8.74, 13.39], [-6.73, 0.17, 14.19], [-1.54, 5.74, 14.19], [-6.87, 2.83, 14.19], [-2.52, 7.28, 15.08], [-7.57, 1.46, 15.68], [-3.36, -0.17, 16.57], [-0.98, 7.37, 16.57], [-3.22, 5.91, 16.57], [-2.52, 4.37, 17.37], [-2.52, 7.28, 17.99], [-4.2, -1.29, 18.79], [-1.54, -0.08, 18.79], [-1.83, 5.74, 18.79], [-7.56, 1.46, 19.72], [-2.54, 4.37, 20.12], [-0.79, 7.23, 21.31], [-5.97, 1.34, 21.35], [-0.9, 4.42, 21.34], [-2.47, 7.11, 22.47], [-0.17, 5.76, 22.55], [-1.76, 5.71, 23.83], [-4.27, -1.66, 23.7], [-1.84, -0.18, 23.68], [-0.09, 8.67, 22.7], [-5.06, -1.61, 36.17], [-3.79, 4.95, 35.47], [-2.53, 7.13, 34.72], [-3.79, 4.95, 32.98], [-2.53, 7.13, 32.12], [-5.06, -1.61, 31.38], [-2.53, 7.13, 29.64], [-5.07, -1.62, 28.91], [-3.78, 4.95, 28.12], [-5.04, -1.61, 26.37], [-3.75, 5.08, 25.62], [-2.52, 7.1, 26.68], [-1.27, 4.95, 36.17], [-0.01, 2.76, 35.47], [-6.32, 0.57, 34.72], [-0.01, 2.77, 32.98], [-6.31, 0.58, 32.12], [-1.27, 4.94, 31.38], [-6.31, 0.57, 29.64], [-1.26, 4.93, 28.92], [-0.02, 2.77, 28.09], [-1.32, 4.94, 26.39], [-0.08, 2.79, 25.5], [-6.4, 0.57, 26.65], [-5.06, 2.76, 36.17], [-3.79, 0.58, 35.47], [-2.53, 2.76, 34.72], [-3.79, 0.58, 32.98], [-2.53, 2.76, 32.12], [-5.06, 2.76, 31.38], [-2.53, 2.76, 29.64], [-5.05, 2.76, 28.9], [-3.79, 0.56, 28.13], [-5.08, 2.76, 26.32], [-3.67, 0.42, 25.64], [-2.52, 2.71, 26.65], [-1.27, 0.58, 36.17], [-0.01, 7.13, 35.47], [-6.32, 4.94, 34.72], [-0.01, 7.13, 32.98], [-6.31, 4.94, 32.12], [-1.27, 0.57, 31.38], [-6.31, 4.94, 29.64], [-1.25, 0.59, 28.92], [-0.0, 7.12, 28.15], [-1.27, 0.53, 26.36], [-0.14, 7.08, 25.67], [-6.33, 4.98, 26.79]], "relaxed_positions_A": [[-5.05, -0.0, 7.03], [-3.41, 2.73, 7.36], [-0.98, 1.59, 7.36], [-3.18, 0.05, 7.36], [-5.05, 2.91, 8.18], [-2.53, 1.46, 8.69], [-4.2, 1.59, 9.55], [-6.61, 2.84, 9.55], [-4.32, 4.31, 9.55], [-2.52, 4.37, 10.5], [-5.04, 2.91, 11.05], [-0.84, 1.29, 11.97], [-3.51, 0.08, 11.97], [-3.22, 2.99, 11.97], [-2.52, 1.46, 12.77], [-2.52, 4.37, 13.39], [-1.68, 0.17, 14.19], [-4.06, 1.37, 14.19], [-1.83, 2.83, 14.19], [-5.04, 2.91, 15.08], [-2.52, 1.46, 15.68], [-5.89, 4.2, 16.57], [-3.51, 3.0, 16.57], [-5.74, 1.54, 16.57], [-5.04, 0.0, 17.37], [-5.04, 2.91, 17.99], [-6.73, 3.08, 18.79], [-4.06, 4.28, 18.79], [-4.35, 1.37, 18.79], [-2.52, 1.46, 19.76], [-5.03, -0.01, 20.14], [-3.29, 2.84, 21.27], [-0.94, 1.33, 21.36], [-3.42, 0.03, 21.41], [-5.04, 2.76, 22.31], [-2.67, 1.41, 22.57], [-4.37, 1.41, 23.62], [-6.77, 2.75, 23.51], [-4.36, 4.21, 23.5], [-2.55, 4.25, 22.7], [-0.0, -0.0, 7.03], [-5.94, -1.64, 7.36], [-3.5, 5.96, 7.36], [-5.71, 4.42, 7.36], [-0.0, 2.91, 8.18], [-5.05, -2.91, 8.69], [-6.72, -2.78, 9.55], [-1.57, 2.84, 9.55], [-6.85, -0.06, 9.55], [-5.05, 0.0, 10.5], [-0.0, 2.91, 11.05], [-3.36, 5.66, 11.97], [-6.03, 4.45, 11.97], [-5.74, -1.37, 11.97], [-5.04, 5.82, 12.77], [-5.04, 0.0, 13.39], [-4.2, 4.53, 14.19], [-6.58, -3.0, 14.19], [-4.35, -1.54, 14.19], [0.0, 2.91, 15.08], [-5.04, 5.82, 15.68], [-0.84, 4.2, 16.57], [-6.03, -1.37, 16.57], [-0.7, 1.54, 16.57], [-7.57, 4.37, 17.37], [0.0, 2.91, 17.99], [-1.68, 3.08, 18.79], [-6.58, -0.08, 18.79], [-6.87, -2.99, 18.79], [-5.05, -2.91, 19.75], [-0.01, 8.71, 20.14], [-5.8, -1.52, 21.27], [-3.43, 5.73, 21.42], [-5.94, 4.44, 21.36], [-7.56, -1.6, 22.27], [-5.2, -2.95, 22.57], [-6.82, -2.95, 23.67], [-1.71, 2.72, 23.6], [-6.94, -0.22, 23.53], [-5.15, -0.12, 22.7], [-2.53, 4.37, 7.03], [-0.89, 7.1, 7.36], [-6.02, 1.59, 7.36], [-0.66, 4.42, 7.36], [-2.53, -1.46, 8.18], [-0.0, 5.82, 8.69], [-1.67, 5.96, 9.55], [-4.09, -1.53, 9.55], [-1.8, -0.06, 9.55], [-0.0, 0.0, 10.5], [-2.52, -1.46, 11.05], [-5.89, 1.29, 11.97], [-0.98, 4.45, 11.97], [-0.7, 7.36, 11.97], [-7.57, 1.46, 12.77], [0.0, 8.74, 13.39], [-6.73, 0.17, 14.19], [-1.54, 5.74, 14.19], [-6.87, 2.83, 14.19], [-2.52, 7.28, 15.08], [-7.57, 1.46, 15.68], [-3.36, -0.17, 16.57], [-0.98, 7.37, 16.57], [-3.22, 5.91, 16.57], [-2.52, 4.37, 17.37], [-2.52, 7.28, 17.99], [-4.2, -1.29, 18.79], [-1.54, -0.08, 18.79], [-1.83, 5.74, 18.79], [-7.56, 1.46, 19.76], [-2.54, 4.37, 20.13], [-0.8, 7.23, 21.31], [-5.99, 1.35, 21.34], [-0.91, 4.41, 21.35], [-2.49, 7.12, 22.45], [-0.18, 5.77, 22.56], [-1.77, 5.75, 23.81], [-4.27, -1.65, 23.68], [-1.87, -0.18, 23.67], [-0.1, 8.67, 22.71], [-5.06, -1.59, 36.28], [-3.8, 4.96, 35.58], [-2.54, 7.14, 34.82], [-3.79, 4.96, 33.09], [-2.53, 7.14, 32.23], [-5.06, -1.6, 31.49], [-2.53, 7.14, 29.74], [-5.09, -1.62, 28.98], [-3.78, 4.97, 28.23], [-5.02, -1.58, 26.43], [-3.77, 5.09, 25.65], [-2.52, 7.12, 26.58], [-1.28, 4.96, 36.28], [-0.01, 2.78, 35.58], [-6.32, 0.59, 34.82], [-0.01, 2.78, 33.09], [-6.32, 0.59, 32.23], [-1.28, 4.95, 31.49], [-6.32, 0.58, 29.74], [-1.27, 4.93, 29.0], [-0.02, 2.79, 28.21], [-1.33, 4.98, 26.47], [-0.06, 2.8, 25.57], [-6.37, 0.58, 26.57], [-5.06, 2.78, 36.28], [-3.8, 0.59, 35.58], [-2.54, 2.77, 34.82], [-3.79, 0.59, 33.09], [-2.53, 2.77, 32.23], [-5.06, 2.77, 31.49], [-2.53, 2.77, 29.74], [-5.06, 2.78, 28.93], [-3.79, 0.57, 28.23], [-5.07, 2.79, 26.36], [-3.67, 0.47, 25.66], [-2.52, 2.74, 26.62], [-1.28, 0.59, 36.28], [-0.01, 7.14, 35.58], [-6.32, 4.96, 34.82], [-0.01, 7.15, 33.09], [-6.32, 4.96, 32.23], [-1.28, 0.59, 31.49], [-6.32, 4.95, 29.74], [-1.25, 0.61, 28.99], [-0.02, 7.13, 28.25], [-1.26, 0.54, 26.43], [-0.14, 7.09, 25.69], [-6.33, 5.01, 26.75]], "largest_force_eV_per_A": 0.059}, "notes_on_the_results": {"warnings": ["The Fermi level has reached r²SCAN's own conduction band, whose carriers hold it back, so the barriers are less sure. The edges are read just behind the relaxed atoms.", "The joined cell has rearranged, moving an atom of Mg in MgTiO₃ by 1.6 Å and an atom of H in AcH₂ by 2.0 Å, and another search could end elsewhere."]}, "run_times": ["structure search with the learned potential PET-MAD and D3 (168 atoms): 370 s on 16 vCPUs (AMD EPYC).", "r²SCAN+rVV10 potentials and edges of a bulk crystal in our DFT code (10 atoms): 5 s on 16 vCPUs (AMD EPYC).", "HSE06 band edges of a bulk crystal in our DFT code (10 atoms): 7 s on 16 vCPUs (AMD EPYC).", "r²SCAN+rVV10 relaxation of a slab in our DFT code, 2 runs (48 to 168 atoms): 105 to 3,476 s each on 16 vCPUs (AMD EPYC, Intel Xeon).", "r²SCAN+rVV10 single point of a slab in our DFT code, 2 runs (48 to 168 atoms): 64 to 3,302 s each on 16 vCPUs (AMD EPYC).", "r²SCAN+rVV10 relaxation of a slab in our DFT code (120 atoms): 64 s on 16 vCPUs (AMD EPYC).", "r²SCAN+rVV10 single point of a slab in our DFT code (120 atoms): 186 s on 16 vCPUs (Intel Xeon)."]}